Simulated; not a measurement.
{"property": "nucleation of a metal on a surface: a small cluster, flat against heaped", "metal": "Pd", "atoms": 2, "substrate": "a free monolayer of MoS₂, with one top S in 16 missing", "series": ["Pd clusters on a free monolayer of MoS₂, with one top S in 16 missing, by the number of atoms", "Clusters of 2 atoms on a free monolayer of MoS₂, with one top S in 16 missing, by the metal", "Clusters of 2 Pd atoms, by the substrate"], "slab": "The sheet has the bulk crystal's lattice, and one atom is held so that it can't drift. Its cell has 47 atoms.", "method": "Plane-wave PAW DFT in our DFT code, with a dipole correction, a 2×2 k-mesh and 0.03 eV of Gaussian smearing, from which the energies are extrapolated to none. r²SCAN+rVV10 (cutoff 450 eV) chose the structures. PBEsol (420 eV) and rev-vdW-DF2 (420 eV) relaxed those again wherever they give a value, with no wider search. All are on r²SCAN+rVV10's lattice. HSE06+D3(BJ) (420 eV) gives single points on r²SCAN+rVV10's structures. In our DFT code each final energy had a search for lower electronic states with collinear spins, which doesn't try every magnetic order. There is no spin–orbit, zero-point or thermal term, and no vibrations were calculated. The free atom is in each method's lowest state, which needn't be the real atom's.", "search": "The learned potentials PET-MAD-S v1.6.0 and PET-OMat-S v1.0.0 (with D3) and a third one relaxed 350 random, grown and altered starts, and any that split or came within 4.3 Å of its periodic image was dropped. r²SCAN+rVV10 at 450 eV on a 1×1 k-mesh shifted off Γ began to relax 8 of their low structures, and went on with 3, of which 2 had the full settings. A potential also chose some of the relaxations' steps, but every structure here ends on DFT's own forces (at most 0.06 eV/Å, or 0.08 in the other relaxed methods).", "definitions": "A cluster is heaped if an atom sits on top of others, or stands over 1.2 Å above one and clearly further from the slab, so an upright one counts. Any other is called flat, and can be tilted, puckered or even three-dimensional. Either may be a saddle. One under which a bond of the slab has parted counts apart, as reacted. Reactions, alloying and defects weren't searched for. But for their difference, the energies are of the lower of flat and heaped, and a positive binding is a gain.", "known_errors": "This method missed our own marks against measurements. In r²SCAN+rVV10, dimers' binding on metals had a median error of 47% (0.09 eV; always guessing the measured median gives 34%), too strong in 6 of 14, with the right sign in 10 of 11 changes over 0.1 eV. Lone atoms' binding, nearly all on metals, had a median error of 26% (0.53 eV; always guessing the measured median gives 15%), too strong in 21 of 26, with the right sign in 48 of 62 changes over 0.1 eV. Whether the flat cluster of six is the lower gave the observed wetting in 50 of 59 pairs, and wrongly said 'wets' in 9 and 'does not wet' in 0, while guessing that metals alone are wetted gets 50. No nitride, silica or passivated face was among these. A search of twice the effort from another seed, on 25 random pairs of this sort, ended over 0.1 eV lower for 8 of 129 structures and as much higher for 1 (by at most 1.2 eV, or 11% of that one's binding against free atoms). It found 6 forms that the first hadn't, and missed 3. With a denser mesh (and a metal one layer thicker) or a wider sheet, the binding per atom of 12 clusters of four against free atoms moved by at most 0.09 eV (2%). Heaped less flat moved by at most 0.11 eV (10% of its mean size), but for one case whose new search missed the lowest heap, by 2.0 eV.", "doubts": ["The lone adatom sits in the cell's one vacancy, so a binding against lone adatoms or smaller clusters sets one cluster on one vacancy against parts that each have their own. It's far weaker than the binding of an atom that arrives over the perfect sheet, and a negative value doesn't mean that the atoms repel.", "Bulk Pd is magnetic in r²SCAN+rVV10, which the real metal isn't.", "Some of these results are doubtful; see the notes after them."], "note": "Its flat form's atoms differ in height by 1.3 Å, so that form isn't a level layer.", "energies_eV": {"binding per atom, against lone adatoms": {"r²SCAN+rVV10": -0.93, "PBEsol": -0.87, "rev-vdW-DF2": -0.89, "HSE06+D3(BJ)": -0.98}, "binding of the last atom, against a lone adatom": {"r²SCAN+rVV10": -1.85, "PBEsol": -1.74, "rev-vdW-DF2": -1.78, "HSE06+D3(BJ)": -1.97}, "energy per atom over the bulk metal": {"r²SCAN+rVV10": 0.81, "PBEsol": 0.74, "rev-vdW-DF2": 0.72}, "binding per atom, against free atoms": {"r²SCAN+rVV10": 3.63, "PBEsol": 3.71, "rev-vdW-DF2": 3.31, "HSE06+D3(BJ)": 3.33}}, "agreement_on_the_sign": {"binding per atom, against lone adatoms": "all 4 methods agree"}, "forms_not_found": {"heaped": "The potentials' search gave no heaped structure, so DFT tried none."}, "structures_in_r²SCAN+rVV10": {"surface_cell_ang": [[12.69, 0.0], [-6.35, 10.99]], "flat": {"shape": "a line", "raised_atoms": 0, "distances_between_neighbours_ang": [2.7], "each_atom's_nearest_in_the_slab_ang": ["S 2.30, S 2.30", "Mo 2.64, Mo 2.64, Mo 2.65"], "heights_over_the_clean_slab's_highest_atom_but_H_ang": [1.58, 0.31], "largest_move_of_a_slab_atom_but_H_ang": 0.14, "bader_charge_e": -0.05, "atoms'_Hirshfeld_moments_muB": [0.0, 0.0], "moment_of_the_cell_muB": 0.0, "highest_filled_and_lowest_empty_level_on_the_mesh_from_the_vacuum_eV": [-5.46, -4.07], "binding_within_the_cluster_lifted_off_and_frozen_eV": 1.35, "binding_of_that_frozen_cluster_to_the_slab_eV": 5.91, "distance_to_its_periodic_image_ang": 10.8, "atoms_from_its_middle_ang": ["Pd 0.00 -1.19 0.64", "Pd 0.00 1.19 -0.64"], "nearest_slab_atoms_ang": ["S -1.63 -1.59 -0.93", "S 1.63 -1.59 -0.93", "Mo 0.00 -0.68 -2.50", "Mo -1.59 2.07 -2.56", "Mo 1.59 2.07 -2.56", "S 1.55 3.84 -0.97", "S -1.55 3.84 -0.97", "S 3.12 1.15 -0.97", "S -3.12 1.15 -0.97"]}}, "states_in_HSE06+D3(BJ)": {"flat": {"moment_of_the_cell_muB": 0.0, "highest_filled_and_lowest_empty_level_on_the_mesh_from_the_vacuum_eV": [-5.78, -3.89]}, "clean slab": {"band_edges_from_the_vacuum_on_a_3x3_mesh_through_Gamma_eV": [-6.25, -4.62]}}, "lone_adatom": {"binding_against_the_free_atom_eV": {"r²SCAN+rVV10": 4.56, "PBEsol": 4.58, "rev-vdW-DF2": 4.2, "HSE06+D3(BJ)": 4.32}, "in_r²SCAN+rVV10": {"each_atom's_nearest_in_the_slab_ang": ["Mo 2.65, Mo 2.65, Mo 2.65"], "heights_over_the_clean_slab's_highest_atom_but_H_ang": [0.29], "largest_move_of_a_slab_atom_but_H_ang": 0.08, "bader_charge_e": -0.16, "atoms'_Hirshfeld_moments_muB": [0.0], "moment_of_the_cell_muB": 0.0, "highest_filled_and_lowest_empty_level_on_the_mesh_from_the_vacuum_eV": [-5.88, -4.36]}}, "free_atom's_unpaired_electrons": {"r²SCAN+rVV10": 0.0, "PBEsol": 0.0, "rev-vdW-DF2": 0.0, "HSE06+D3(BJ)": 0.0, "r²SCAN+rVV10 in VASP": 0.0}, "bulk_metal_cohesive_energy_eV": {"r²SCAN+rVV10": 4.44, "PBEsol": 4.44, "rev-vdW-DF2": 4.02}, "clean_slab_in_r²SCAN+rVV10": {"band_edges_from_the_vacuum_on_a_3x3_mesh_through_Gamma_eV": [-6.02, -4.85]}, "notes_on_the_results": {"doubts": ["The program questioned the state or energy of the lone adatom in HSE06+D3(BJ) (dispersion_reference_change)."]}, "run_times": ["relaxations with a learned potential, and not DFT, 5 runs (48 to 49 atoms): 1 to 10 s each on one shared H100.", "search for a cluster's structures on the learned potential PET-MAD-S v1.6.0, 2 runs (48 to 49 atoms): 105 to 304 s each on 8 vCPUs (AMD EPYC).", "search for a cluster's structures on the learned potential PET-OMat-S v1.0.0, 2 runs (48 to 49 atoms): 91 to 262 s each on 8 vCPUs (AMD EPYC).", "r²SCAN+rVV10 points of a first look at a cluster, in our DFT code, 3 runs (48 to 49 atoms): 104 to 211 s each on 8 vCPUs (AMD EPYC 9755, Intel Xeon).", "r²SCAN+rVV10 points of a first look at a cluster (first steps chosen on PET-MAD-S v1.6.0, corrected to them), in our DFT code, 3 runs (48 to 49 atoms): 118 to 171 s each on 8 vCPUs (AMD EPYC 9755, Intel Xeon).", "r²SCAN+rVV10 points of a first look at a cluster (first steps chosen on PET-OMat-S v1.0.0, corrected to them), in our DFT code, 5 runs (48 to 49 atoms): 83 to 220 s each on 8 vCPUs (AMD EPYC, AMD EPYC 9755, Intel Xeon).", "r²SCAN+rVV10 points that relax a cluster (first steps chosen on PET-OMat-S v1.0.0, corrected to them), in our DFT code (49 atoms): 453 s on 8 vCPUs (Intel Xeon).", "r²SCAN+rVV10 points that relax a cluster (first steps chosen on PET-MAD-S v1.6.0, corrected to them), in our DFT code (49 atoms): 106 s on 8 vCPUs (Intel Xeon).", "r²SCAN+rVV10 points that relax a cluster, with the search for lower states (first steps chosen on PET-OMat-S v1.0.0, corrected to them), in our DFT code (49 atoms): 331 s on 16 vCPUs (Intel Xeon 6975P-C).", "r²SCAN+rVV10 points that relax a cluster, with the search for lower states (first steps chosen on PET-MAD-S v1.6.0, corrected to them), in our DFT code (49 atoms): 430 s on 16 vCPUs (Intel Xeon).", "PBEsol points that relax a cluster, with the search for lower states (first steps chosen on PET-OMat-S v1.0.0, corrected to them), in our DFT code (49 atoms): 88 s on 16 vCPUs (AMD EPYC).", "rev-vdW-DF2 points that relax a cluster, with the search for lower states (first steps chosen on PET-OMat-S v1.0.0, corrected to them), in our DFT code (49 atoms): 139 s on 16 vCPUs (Intel Xeon 6975P-C).", "HSE06+D3(BJ) single point of a cluster on its slab, with the search for lower states, in our DFT code (49 atoms): 34 s on one H100.", "r²SCAN+rVV10 single points of a cluster lifted off its slab, with the search for lower states, in our DFT code (2 atoms): 41 s on 8 vCPUs (AMD EPYC).", "r²SCAN+rVV10 relaxation of a clean slab in our DFT code (47 atoms): 125 s on 16 vCPUs (AMD EPYC).", "test of whether clusters break a slab's bonds, on the learned potential PET-MAD-S v1.6.0 (51 atoms): 105 s on 4 vCPUs (AMD EPYC).", "test of whether clusters break a slab's bonds, on the learned potential PET-OMat-S v1.0.0 (51 atoms): 108 s on 4 vCPUs (AMD EPYC).", "r²SCAN+rVV10 points that relax a cluster, with the search for lower states, in our DFT code (48 atoms): 149 s on 16 vCPUs (AMD EPYC).", "PBEsol relaxation of a clean slab in our DFT code, 2 runs (47 atoms): 14 to 40 s each on 16 vCPUs (AMD EPYC).", "PBEsol points that relax a cluster, with the search for lower states, in our DFT code (48 atoms): 97 s on 16 vCPUs (Intel Xeon).", "rev-vdW-DF2 relaxation of a clean slab in our DFT code, 2 runs (47 atoms): 23 to 50 s each on 16 vCPUs (AMD EPYC).", "rev-vdW-DF2 points that relax a cluster, with the search for lower states, in our DFT code (48 atoms): 63 s on 16 vCPUs (AMD EPYC).", "HSE06+D3(BJ) single point of a cluster on its slab, with the search for lower states, in our DFT code (48 atoms): 1,101 s on 32 vCPUs (AMD EPYC 9755).", "r²SCAN+rVV10 single point of a clean slab, with the search for lower states, in our DFT code (47 atoms): 124 s on 16 vCPUs (AMD EPYC).", "r²SCAN+rVV10 states of a free atom in our DFT code (1 atoms): 108 s on 8 vCPUs (AMD EPYC).", "r²SCAN+rVV10 relaxation of a bulk metal in our DFT code (1 atoms): 9 s on 8 vCPUs (AMD EPYC).", "r²SCAN+rVV10 single point of a clean slab, for its band edges, in our DFT code (47 atoms): 10 s on one H200.", "PBEsol single point of a clean slab, with the search for lower states, in our DFT code (47 atoms): 35 s on 16 vCPUs (AMD EPYC).", "PBEsol states of a free atom in our DFT code (1 atoms): 14 s on 8 vCPUs (AMD EPYC).", "PBEsol relaxation of a bulk metal in our DFT code (1 atoms): 7 s on 8 vCPUs (AMD EPYC).", "rev-vdW-DF2 single point of a clean slab, with the search for lower states, in our DFT code (47 atoms): 39 s on 16 vCPUs (AMD EPYC).", "rev-vdW-DF2 states of a free atom in our DFT code (1 atoms): 28 s on 8 vCPUs (AMD EPYC).", "rev-vdW-DF2 relaxation of a bulk metal in our DFT code (1 atoms): 9 s on 8 vCPUs (AMD EPYC).", "HSE06+D3(BJ) single point of a clean slab, with the search for lower states, in our DFT code (47 atoms): 30 s on one H100.", "HSE06+D3(BJ) states of a free atom in our DFT code (1 atoms): 29 s on 8 vCPUs (AMD EPYC).", "HSE06+D3(BJ) single point of a clean slab, for its band edges, in our DFT code (47 atoms): 10 s on one H100."]}